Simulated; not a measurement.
{"property": "local vibrational modes of a defect", "host": "β-Si₃N₄", "formula": "Si3N4", "defect": "C on a site of Si paired with P on a site of Si", "symbol": "C_Si–P_Si", "charge": "-1", "space_group_of_the_host": "P6_3/m", "series": ["Local modes of P on a site of Si paired with another defect, in β-Si₃N₄", "Local modes of C_Si–P_Si in β-Si₃N₄, by charge", "Local modes of C_Si–P_Si(-1) across hosts"], "method": "Every value is calculated by DFT, and not measured, in the plane-wave PAW program VASP 6.6.1, and is in the meta-GGA r²SCAN unless it's under another method's name. The cell has 84 sites, on the lattice of r²SCAN in our DFT code, with one mean-value k-point, a cutoff of 500 eV and the PAW files C_GW_new, N_GW_new, P_GW and Si. Its charge has a uniform background, and its forces no correction for that. Each run began with a rough one in PBEsol, from neutral atoms, whose mismatch in charge can set off a BRMIX warning there. The form and spin that it starts from were the lowest at this charge in HSE06, in a search of many sites, shapes and spins in our DFT code, on an earlier build, in which this charge is stable for some Fermi levels. That leaves out states whose carrier spreads into the host's bands. Such a search misses a lower form in about 4% of cases. r²SCAN relaxed that start, and moved each light atom (P#2 and C#1) by ±0.02 Å along three axes. The other force constants began as the perfect supercell's in r²SCAN, with guessed springs for new bonds. Those that a local mode needs were then calculated, by further moves along it, until at least 95% of it lay along calculated moves. That analysis is by our own code. To compare methods, the screened hybrid HSE06 and the GGAs PBEsol and RPBE were each set to relax the defect in that cell, and to move it there along the highest of those modes, up to three (only the highest of a degenerate set), allowing for a small change in their shape. All keep that one lattice. Each method's own would change its values. There is no dispersion term, spin–orbit coupling, temperature or zero-point expansion of the lattice.", "lab_check": "For modes of heavier atoms, r²SCAN passed a check against 45 measured lines in semiconductors, with none in an oxide. It found no mode for one. Its harmonic values of the rest were 2.0% off on average and 9% at worst, and its changes between defects in one host were 8% off, with the right sign in 269 of the 270 that were over 3%. HSE06 was about 2% off, and PBEsol and RPBE 3 to 4% too low. Over both H and heavier atoms, 45 isotope shifts were 4.6% off. Most of the measured lines were read in abstracts, reviews and tables, and no mode in a gap of the host's bands was among them.", "known_error": "In 95 defects in oxides, nitrides and other crystals with wide gaps, a cell of about twice this size changed local modes by 0.5% on average and 2.6% at most, but for one that relaxed otherwise. A 2×2×2 k-mesh changed those of about 120 defects by 0.2% on average and 3% at most. Harder PAW files at 950 eV changed 115 defects' modes by 0.5% on average and 7% at most. Moving every atom changed three defects' by at most 0.2%. A mode near a band's edge can count as local in one cell and not in another, and one can be missed if it's weakly localised, above all in a gap, or if it lies mostly on a displaced neighbour. Under 1,000 cm⁻¹ HSE06's values, which come from its forces, are now and then rough. ", "definitions": "A local mode here lies outside the perfect crystal's phonon bands (over 1% above their top, or in a gap and 2.5% clear of them), and has at least 30% of its kinetic energy on the light atoms and their neighbours. The defect's other atoms may have modes of their own, which are given apart, and only where they were calculated and lie over 2% above the bands. The point group is that of the atoms within about 3 Å of the defect, to 0.05 Å. Modes that it makes degenerate are given as one, at their mean, since the cell's shape and its k-points can split them, and can lower the point group too. Wavenumbers are harmonic unless they're called anharmonic, and are for each element's commonest isotope. Whether a mode shows in infrared absorption or Raman scattering isn't calculated. A light atom's force constants and own wavenumbers are with every other atom held, along its three principal axes, and aren't lines of a spectrum. Its quartiles are those of the wavenumbers among which its kinetic energy along that axis is shared once all atoms move. Inside the host's bands these are rough, since they rest mostly on the perfect crystal's force constants, and are no sharp lines. A small v is a vacancy.", "notes": ["HSE06 has no value for a mode that may mix strongly with others in that method, or that it found unstable.", "PBEsol has no value for a mode that may mix strongly with others in that method, or that it found unstable.", "RPBE has no value for a mode that may mix strongly with others in that method, or that it found unstable."], "structure_in_r²SCAN": {"shape": "One C lies 0.92 Å from a 4-fold site of Si, with 3 N at 1.51 to 1.53 Å and 1 Si at 1.94 Å. One P lies on a 4-fold site of Si, with 4 N at 1.54 to 1.70 Å. Those two atoms are 3.73 Å apart.", "point_group": "C1", "atoms_Å": {"C#1": "0.000 0.000 0.000", "P#2": "-0.013 0.525 -3.693", "N#3": "1.244 -0.534 -0.668", "N#4": "0.036 1.402 0.578", "N#5": "-1.286 -0.503 -0.654", "N#6": "-0.004 1.472 -2.484", "N#7": "-1.345 -0.504 -3.707", "N#8": "1.303 -0.526 -3.719", "N#9": "-0.066 1.382 -5.156", "Si#10": "-0.004 0.321 1.917", "Si#11": "2.846 0.130 -0.740", "N#12": "-3.714 -0.287 -2.197", "N#13": "-0.044 1.373 3.499", "Si#14": "-0.232 3.110 -2.300"}, "largest_force_left_eV/Å": 0.009}, "electrons_in_r²SCAN": {"net_spin_μB": 0, "least_gap_within_one_spin_at_the_k_point_eV": 3.44, "energies_of_other_net_spins_above_it_unrelaxed_eV": {"2 μB": 3.45}}, "top_of_the_host's_phonon_bands_in_r²SCAN": "1121 cm⁻¹, from the force constants of a perfect cell of 168 sites. Those lack the long-range field of the longest longitudinal optical waves, which may lie higher, or in a gap. Without that field a gap among the optical bands can also close, and a mode in it then isn't listed.", "local_modes": [{"r²SCAN_wavenumber_cm⁻¹": 1308, "degeneracy": 1, "lies": "17% above the host's phonon bands", "motion": "It mainly stretches N#6–P#2.", "shares_of_its_kinetic_energy": {"N#6": 0.76, "P#2": 0.17, "Si#14": 0.03}, "moves_for_a_longest_of_1": {"P#2": "0.00 -0.21 -0.24", "N#6": "-0.04 0.81 0.58", "Si#14": "0.02 -0.14 -0.02"}, "changes_of_bonds_with_those_moves": {"P#2–N#6": 1.27, "P#2–N#7": -0.1}, "isotopes_in_r²SCAN": [{"change": "¹⁵N in place of ¹⁴N at N#6", "wavenumber_cm⁻¹": 1274, "shift_cm⁻¹": -33.3}], "by_method_cm⁻¹": {"r²SCAN": 1308, "HSE06": 1318, "PBEsol": 1277, "RPBE": 1279}, "methods'_range_as_%_of_their_mean": 3.2}, {"r²SCAN_wavenumber_cm⁻¹": 832, "degeneracy": 1, "lies": "in the gap between the host's phonon bands, from 735 to 854 cm⁻¹", "motion": "It mainly stretches N#5–C#1.", "shares_of_its_kinetic_energy": {"N#5": 0.28, "C#1": 0.11, "N#12": 0.07, "N#9": 0.05, "N#4": 0.03, "N#3": 0.03}, "moves_for_a_longest_of_1": {"C#1": "0.66 0.03 -0.11", "P#2": "-0.02 -0.14 0.00", "N#3": "0.02 0.26 0.16", "N#4": "0.00 -0.10 0.31", "N#5": "-0.77 -0.38 -0.51", "N#6": "0.01 -0.10 0.08", "N#7": "0.08 0.09 0.15", "N#8": "-0.01 0.13 0.04", "N#9": "-0.01 0.28 -0.32", "Si#10": "0.00 0.09 -0.11", "Si#11": "-0.04 -0.10 -0.03", "N#12": "0.00 0.02 -0.48", "N#13": "0.00 -0.03 -0.13", "Si#14": "-0.03 0.08 -0.08"}, "changes_of_bonds_with_those_moves": {"P#2–N#7": -0.21, "P#2–N#8": -0.16, "P#2–N#9": 0.48, "C#1–N#3": -0.73, "C#1–N#5": 1.51}, "isotopes_in_r²SCAN": [{"change": "¹³C in place of ¹²C at C#1", "wavenumber_cm⁻¹": 829, "shift_cm⁻¹": -3.6}, {"change": "¹⁵N in place of ¹⁴N at N#5", "wavenumber_cm⁻¹": 825, "shift_cm⁻¹": -7.8}]}, {"r²SCAN_wavenumber_cm⁻¹": 818, "degeneracy": 1, "lies": "in the gap between the host's phonon bands, from 735 to 854 cm⁻¹", "shares_of_its_kinetic_energy": {"N#7": 0.18, "N#9": 0.17, "P#2": 0.09, "N#8": 0.04, "N#6": 0.02, "Si#14": 0.02}, "moves_for_a_longest_of_1": {"C#1": "-0.17 -0.06 0.10", "P#2": "-0.06 -0.18 0.44", "N#3": "-0.10 0.05 0.02", "N#4": "0.02 -0.02 -0.25", "N#5": "0.29 0.12 0.00", "N#6": "-0.03 0.25 -0.25", "N#7": "0.43 0.30 -0.85", "N#8": "-0.01 0.47 -0.03", "N#9": "-0.11 0.80 -0.53", "Si#10": "0.00 -0.09 0.06", "Si#11": "0.01 0.05 -0.18", "N#12": "0.09 -0.07 -0.06", "N#13": "-0.01 0.08 0.15", "Si#14": "0.05 -0.22 -0.12"}, "changes_of_bonds_with_those_moves": {"P#2–N#6": -0.28, "P#2–N#7": -0.67, "P#2–N#8": -0.36, "P#2–N#9": 1.33, "C#1–N#5": -0.41}, "by_method_cm⁻¹": {"r²SCAN": 818, "HSE06": 825, "PBEsol": 815, "RPBE": 818}, "methods'_range_as_%_of_their_mean": 1.2}, {"r²SCAN_wavenumber_cm⁻¹": 784, "degeneracy": 1, "lies": "in the gap between the host's phonon bands, from 735 to 854 cm⁻¹", "shares_of_its_kinetic_energy": {"Si#14": 0.19, "N#6": 0.17, "N#7": 0.17, "P#2": 0.1, "N#8": 0.03, "N#9": 0.03, "N#13": 0.03, "C#1": 0.02}, "moves_for_a_longest_of_1": {"C#1": "-0.24 -0.14 0.27", "P#2": "-0.01 -0.34 -0.38", "N#3": "-0.28 0.06 -0.04", "N#4": "-0.01 0.18 0.14", "N#5": "0.09 0.03 0.16", "N#6": "0.22 -0.70 0.69", "N#7": "-0.21 -0.07 -0.97", "N#8": "0.06 -0.41 0.13", "N#9": "-0.09 0.25 -0.28", "Si#10": "0.06 0.08 -0.13", "Si#11": "0.13 0.00 -0.05", "N#12": "0.10 -0.08 0.07", "N#13": "0.01 -0.20 -0.33", "Si#14": "-0.12 0.75 0.08"}, "changes_of_bonds_with_those_moves": {"P#2–N#6": 0.62, "P#2–N#9": 0.21, "C#1–N#4": 0.25, "C#1–N#5": -0.28, "C#1–Si#10": -0.35}, "isotopes_in_r²SCAN": [{"change": "¹³C in place of ¹²C at C#1", "wavenumber_cm⁻¹": 784, "shift_cm⁻¹": -0.5}]}, {"r²SCAN_wavenumber_cm⁻¹": 762, "degeneracy": 1, "lies": "in the gap between the host's phonon bands, from 735 to 854 cm⁻¹, but so near them that the longest longitudinal optical waves, which the cell lacks, may reach it", "shares_of_its_kinetic_energy": {"C#1": 0.19, "N#3": 0.15, "N#13": 0.1, "N#5": 0.1, "Si#11": 0.07, "N#4": 0.02}, "moves_for_a_longest_of_1": {"C#1": "0.19 -0.06 -0.98", "P#2": "0.10 -0.04 0.00", "N#3": "0.73 -0.40 -0.01", "N#4": "-0.04 -0.24 0.20", "N#5": "0.39 0.33 -0.42", "N#6": "-0.07 -0.03 0.03", "N#7": "-0.05 0.02 -0.14", "N#9": "-0.08 0.05 -0.02", "Si#10": "0.01 -0.01 0.18", "Si#11": "-0.39 -0.08 0.09", "N#12": "-0.03 0.07 0.17", "N#13": "0.04 -0.33 -0.58", "Si#14": "0.03 0.06 0.04"}, "changes_of_bonds_with_those_moves": {"P#2–N#8": -0.12, "C#1–N#3": 0.14, "C#1–N#4": 0.28, "C#1–N#5": -0.53, "C#1–Si#10": 1.15}, "isotopes_in_r²SCAN": [{"change": "¹³C in place of ¹²C at C#1", "wavenumber_cm⁻¹": 756, "shift_cm⁻¹": -5.7}]}], "light_atoms_in_r²SCAN": [{"atom": "P#2", "neighbours_Å": {"N#6": 1.536, "N#7": 1.683, "N#8": 1.685, "N#9": 1.696}, "principal_axes": [{"axis": "0.02 0.68 0.73", "force_constant_eV/Å²": 68.7, "own_wavenumber_cm⁻¹": 776, "quartiles_cm⁻¹": [340, 610, 950]}, {"axis": "0.42 0.66 -0.62", "force_constant_eV/Å²": 38.1, "own_wavenumber_cm⁻¹": 578, "quartiles_cm⁻¹": [360, 500, 680]}, {"axis": "0.91 -0.32 0.28", "force_constant_eV/Å²": 36.7, "own_wavenumber_cm⁻¹": 568, "quartiles_cm⁻¹": [320, 550, 680]}]}, {"atom": "C#1", "neighbours_Å": {"N#3": 1.509, "N#4": 1.517, "N#5": 1.528, "Si#10": 1.944}, "principal_axes": [{"axis": "-0.51 0.25 0.82", "force_constant_eV/Å²": 31.1, "own_wavenumber_cm⁻¹": 839, "quartiles_cm⁻¹": [760, 880, 960]}, {"axis": "0.85 0.33 0.42", "force_constant_eV/Å²": 23.3, "own_wavenumber_cm⁻¹": 726, "quartiles_cm⁻¹": [630, 740, 760]}, {"axis": "0.17 -0.91 0.38", "force_constant_eV/Å²": 20.6, "own_wavenumber_cm⁻¹": 683, "quartiles_cm⁻¹": [660, 700, 740]}]}], "bonds_by_method_Å": {"P#2–N#6": {"r²SCAN": 1.536, "HSE06": 1.536, "PBEsol": 1.546, "RPBE": 1.547}, "mean from C#1 to N#3, N#4 and N#5": {"r²SCAN": 1.518, "HSE06": 1.51, "PBEsol": 1.5, "RPBE": 1.51}}, "host_crystal": {"primitive_cell_Å": ["0.0000 0.0000 -2.9061", "3.8027 -6.5865 0.0000", "-7.6055 0.0000 0.0000"], "supercell_matrices": {"84 sites": [[2, 1, 0], [2, -1, -1], [-2, 0, -1]]}}, "run_times": ["r²SCAN relaxation, force constants and local modes, in VASP, in the small cell (84 atoms): 4,799 s on 16 vCPUs (AMD EPYC).", "HSE06 relaxation and displacements, in VASP, in the small cell (84 atoms): 1,594 s on 16 vCPUs (AMD EPYC).", "PBEsol relaxation and displacements, in VASP, in the small cell (84 atoms): 275 s on 16 vCPUs (AMD EPYC).", "RPBE relaxation and displacements, in VASP, in the small cell (84 atoms): 418 s on 16 vCPUs (AMD EPYC).", "r²SCAN single point at another spin, in VASP, in the small cell (84 atoms): 142 s on 16 vCPUs (AMD EPYC)."]}